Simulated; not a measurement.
{"formula": "CuPSe3", "space_group": "P4_2/mnm", "property": "elastic stiffness", "method": {"name": "r²SCAN, from the stresses under strains of about 1% with the atoms relaxed, at 0 K", "program": "dft", "known_error": "In our tests of r²SCAN on semiconductors and insulators without moments, the bulk modulus was typically 6% from the measured one (167 crystals), and the shear modulus 4%, mostly too high (57)."}, "notes": ["The constants are the independent ones, in Voigt's notation, with x along a and y in the plane of a and b.", "The first three moduli are a polycrystal's, as Hill's means of Reuss's and Voigt's bounds, and they give the sound speeds and the Debye temperature. The hydrostatic bulk modulus is a single crystal's, in the limit of zero pressure. The minimum conductivity is Cahill's estimate of what vibrations alone would carry in the same solid fully disordered, at high temperature, and isn't the crystal's.", "An elastically stable crystal can still have unstable vibrations.", "The remaining notes are on the crystal's structure and ground state.", "r²SCAN puts Cu's and Ag's filled d levels too high, so such a compound's gap is typically 0.6 to 1.1 eV too narrow, and can close."], "structure": {"cell": {"a": 5.568, "c": 15.898}, "sites": [["Cu", "4d", 0, 0.5, 0.25], ["P", "4e", 0, 0, 0.096], ["Se", "4f", 0.2159, 0.2159, 0], ["Se", "8j", 0.2564, 0.2564, 0.3359]], "relaxed_in": "r²SCAN", "starting_structure": "a guess, made by putting other elements into another crystal's structure, and relaxing or resizing it with learned potentials"}, "values": {"bulk_modulus_GPa": 25.2, "shear_modulus_GPa": 12.1, "young_modulus_GPa": 31.2, "poisson_ratio": 0.29, "elastically_stable": true, "elastic_constants_GPa": {"C11": 30.1, "C12": 14.7, "C13": 23.1, "C33": 69.6, "C44": 11.5, "C66": 17.9}, "density_g_per_cm3": 4.47, "hydrostatic_bulk_modulus_GPa": 22.4, "bulk_modulus_bounds_GPa": [22.4, 28.0], "shear_modulus_bounds_GPa": [11.4, 12.8], "universal_anisotropy_index": 0.87, "bulk_over_shear_modulus": 2.09, "young_moduli_along_x_y_z_GPa": [20.2, 20.2, 45.8], "linear_compressibilities_along_x_y_z_per_TPa": [22.7, 22.7, -0.68], "longitudinal_sound_speed_km_per_s": 3.04, "transverse_sound_speed_km_per_s": 1.64, "mean_sound_speed_km_per_s": 1.83, "debye_temperature_K": 188, "minimum_lattice_thermal_conductivity_W_per_m_K": 0.42}, "ground_state": {"method": "r²SCAN", "program": "dft", "energy_above_hull_meV_per_atom": 8, "magnetic_order": "none"}, "run_times": {"this_property": ["r²SCAN relaxation in a fixed cell for the elastic constants, 5 runs (20 atoms, 128 k-points): from 18 s (1 step) to 75 s (5 steps) on 16 vCPUs, summing to 4.2 min."]}}